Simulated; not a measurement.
{"title": "Native point defects in OsSi", "crystal": {"formula": "OsSi", "structure": "CsCl type", "space group": "Pm-3m (221)", "r²SCAN conventional cell's edges in Å, and its angles": [2.936, 2.936, 2.936, 90.0, 90.0, 90.0]}, "method": "Plane-wave PAW DFT in our DFT code, in a periodic cell of 108 sites, at the perfect crystal's lattice at 0 K, with no spin–orbit coupling or zero-point energy. The learned potential PET-MAD proposed the starting structures, and gives none of the values. Structures and vibrations are r²SCAN's, without spin, with 0.25 eV of Gaussian smearing and k-points about 0.25 Å⁻¹ apart. Energies are single points on an interpolated mesh that is three times as fine, extrapolated from 0.15 eV of smearing to none, each with a search for lower electronic and magnetic states at 0.36 Å⁻¹. PBEsol and RPBE take those structures, scaled to their own volumes of the crystal. The smooth cutoff's middle is 540 eV in r²SCAN and 360 eV in the others. Each energy is corrected to zero pressure, by r²SCAN's stress and bulk modulus. The vibrations of 1 higher form were run separately, in 4 minutes on an H100, and aren't among its listed runs.", "lab_check": "This method missed its lab check. The main method differed from the measured values of 12 energies of vacancies' formation and migration by 12% on average; 5 elements' activation energies of self-diffusion by 3% on average; 5 elements' diffusion coefficients at high temperatures by a factor of 6.9 on average (all too low); 7 tracers' activation energies in compounds by 27% on average (5 too high); and 4 tracers' diffusion coefficients in compounds by a factor of 110 on average (all too low). Those are in Al, Co, Cu, Mo, MoSi2, Ni2Si, Ni3Al, NiAl, TiAl and W, and we found no firm value for Ru, Rh or Ir. Only the compounds' tracers were outside our limits. Compounds were taken as exactly stoichiometric, though a slight excess of one element can move their energies by more than these misses.", "our_tests": "In r²SCAN, in five or six crystals of high symmetry, cells of over twice the size moved 24 single defects' formation energies by 2% on average (0.13 eV at most), and 10 vacancies' barriers by 2% (0.08 eV). One of those cells' 9 searches for an interstitial missed its lowest form, by 0.2 eV. Denser k-points moved such energies by under 1% on average, and prefactors by up to threefold. A second search, on another potential, repeated 20 of 20 defects' barriers, and VASP's single points differed on 13 by under 1% on average (0.04 eV at most). A search can still miss a lower form or route. ", "about": "Defects are dilute and in equilibrium, which a real film may be far from at 400 °C or less. All methods take their entropies from r²SCAN's classical harmonic vibrations, with any under 1.0 THz raised to that, and with an even thermal expansion to first order. Electrons' and spins' entropies are left out. A compound's formation energies are effective ones: the slope of the Arrhenius plot of a defect's number at 300 °C, at a fixed composition, which is about zero for the defect that holds an excess. An excess of either element is held in solution, though a real crystal may shed it as another phase. Lengths are in Å, volumes in Å³, charges in e and moments in μB. Bader charges are rough, and are left out where the program found their basins unstable.", "search": "Each unlike site's vacancy or antisite was shaken, and an extra atom was tried in the holes and as dumbbells. DFT relaxed the lowest few of each. A compound's vacancy may fall lower by taking in an atom of the other element, which isn't sought here.", "supercell": [[8.8077, 8.8077, 0.0], [8.8077, 0.0, 8.8077], [8.8077, 0.0, -8.8077]], "perfect crystal, in r²SCAN": {"Si": {"mean Bader charge": 1.09, "mean Bader volume": 8.5}, "Os": {"mean Bader charge": -1.09, "mean Bader volume": 16.8}}, "defects": [{"defect": "Os vacancy", "stoichiometric": {"effective formation energy, eV": {"r²SCAN": 0.89, "PBEsol": 1.19, "RPBE": 0.97}}, "0.2 at.% more Os": {"effective formation energy, eV": {"r²SCAN": 1.78, "PBEsol": 2.38, "RPBE": 1.93}}, "0.2 at.% more Si": {"effective formation energy, eV": {"r²SCAN": 0.0, "PBEsol": 0.0, "RPBE": 0.0}}, "r²SCAN relaxation volume": -5.4, "in r²SCAN": {"parts": [{"part": "Os vacancy", "neighbours": {"Si": "8 at 2.40", "Os": "6 at 2.91"}, "neighbours in the perfect cell": {"Si": "8 at 2.54", "Os": "6 at 2.94"}, "neighbours' mean Bader charges": {"Si": 1.08, "Os": -1.4}}]}, "structure": {"elements, in order": "Si54Os53", "positions": [[10.1907, 1.3829, -7.4246], [4.3943, 1.4764, -1.4764], [4.3943, 1.4764, 1.4765], [13.2115, 1.4593, -4.4038], [13.2116, 4.4038, -7.3483], [7.3312, 1.4764, -4.4134], [7.3368, 1.4708, -1.4709], [7.3368, 1.4709, 1.4709], [7.3313, 1.4764, 4.4134], [16.2325, 1.3829, -1.3829], [7.3313, 4.4134, -1.4764], [7.3313, 4.4134, 1.4765], [16.156, 4.4037, -4.4038], [16.2325, 7.4247, -7.4247], [10.2841, 1.4763, -4.4133], [10.2786, 1.4708, -1.4709], [10.2786, 1.4708, 1.4709], [10.2841, 1.4764, 4.4134], [10.1905, 1.3826, 7.4249], [10.2671, 4.4037, -4.4039], [10.2842, 4.4133, -1.4764], [10.2842, 4.4134, 1.4764], [10.2671, 4.4037, 4.4039], [19.0919, 4.3942, -1.4765], [10.1906, 7.4248, -1.383], [10.1905, 7.4249, 1.3827], [19.0919, 7.3311, -4.4134], [13.2211, 1.4764, -1.4763], [13.2212, 1.4765, 1.4765], [13.2115, 1.4593, 4.4039], [13.2115, 4.4038, -4.4038], [13.2116, 4.4038, -1.4593], [13.2116, 4.4038, 1.4594], [13.2115, 4.4038, 4.4039], [13.2116, 4.4038, 7.3483], [13.2116, 7.3483, -4.4038], [13.202, 7.3312, -1.4764], [13.202, 7.3312, 1.4765], [13.2116, 7.3482, 4.4039], [22.0289, 7.3312, -1.4764], [16.2329, 1.3826, 1.3827], [16.139, 4.3942, -1.4764], [16.1389, 4.3942, 1.4765], [16.156, 4.4038, 4.4039], [16.139, 7.3312, -4.4134], [16.1445, 7.3367, -1.4709], [16.1445, 7.3367, 1.4709], [16.1389, 7.3312, 4.4134], [16.2326, 7.4248, 7.4247], [19.0918, 4.3942, 1.4764], [19.0863, 7.3367, -1.4709], [19.0863, 7.3367, 1.4709], [19.0919, 7.3311, 4.4133], [22.0288, 7.3313, 1.4764], [2.9403, 0.0, -2.9402], [2.9117, 0.0001, 0.0002], [2.9407, -0.0003, 2.9406], [2.9406, 2.9406, -0.0003], [5.8675, 0.0004, -5.8674], [5.8745, -0.0002, -2.9332], [5.8614, -0.0001, -0.0002], [5.8749, 0.0004, 2.9328], [5.8671, -0.0002, 5.8671], [5.8735, 2.9341, -2.9339], [5.8749, 2.9329, 0.0003], [5.873, 2.9347, 2.9345], [5.8672, 5.8672, 0.0002], [8.8078, -0.0002, -5.8961], [8.8075, -0.0002, -2.9464], [8.8079, 0.0001, 0.0], [8.8079, -0.0003, 2.9464], [8.8075, -0.0001, 5.8961], [8.8073, 2.9402, -5.867], [8.8078, 2.9328, -2.9328], [8.8079, 2.9466, 0.0002], [8.8073, 2.9327, 2.9332], [8.8078, 2.9403, 5.8675], [8.8079, 5.8671, -2.9408], [8.8077, 5.8963, -0.0003], [8.8078, 5.8669, 2.9401], [11.7405, 0.0, -2.9328], [11.7544, 0.0002, 0.0002], [11.7409, -0.0003, 2.9332], [11.74, 2.9324, -5.8753], [11.7421, 2.9342, -2.9345], [11.7409, 2.9331, -0.0003], [11.7415, 2.9339, 2.934], [11.7406, 2.9328, 5.8746], [11.7421, 5.8731, -5.8734], [11.7406, 5.8749, -2.9327], [11.7481, 5.8674, 0.0001], [11.7405, 5.8746, 2.9328], [11.7422, 5.8734, 5.8735], [14.7041, 0.0, -0.0001], [14.6827, 2.9325, -2.9325], [14.6751, 2.9404, 0.0003], [14.6821, 2.9333, 2.9331], [14.6827, 5.8753, -5.8747], [14.6813, 5.8732, -2.934], [14.6824, 5.8746, 0.0003], [14.6812, 5.8738, 2.9345], [14.6828, 5.8748, 5.8752], [17.6155, 2.9114, 0.0002], [17.6156, 5.8745, -2.9333], [17.6153, 5.8612, -0.0004], [17.6154, 5.8744, 2.9326], [20.5483, 5.8748, 0.0]]}}, {"defect": "Si vacancy", "stoichiometric": {"effective formation energy, eV": {"r²SCAN": 0.89, "PBEsol": 1.19, "RPBE": 0.97}}, "0.2 at.% more Os": {"effective formation energy, eV": {"r²SCAN": 0.0, "PBEsol": 0.0, "RPBE": 0.0}}, "0.2 at.% more Si": {"effective formation energy, eV": {"r²SCAN": 1.78, "PBEsol": 2.38, "RPBE": 1.93}}, "r²SCAN relaxation volume": -5.1, "in r²SCAN": {"parts": [{"part": "Si vacancy", "neighbours": {"Os": "8 at 2.59", "Si": "6 at 2.84"}, "neighbours in the perfect cell": {"Os": "8 at 2.54", "Si": "6 at 2.94"}, "neighbours' mean Bader charges": {"Os": -1.15, "Si": 1.02}}]}, "structure": {"elements, in order": "Si53Os54", "positions": [[4.3979, 1.468, -1.462], [4.3031, 1.468, 1.468], [13.2055, 1.4679, -4.4098], [13.2056, 4.3979, -7.3397], [7.3457, 1.4678, -4.4098], [7.3411, 1.468, -1.4666], [7.3329, 1.4679, 1.4679], [7.3411, 1.4679, 4.4025], [16.1534, 1.468, -1.4619], [7.3391, 4.4044, -1.4685], [7.3411, 4.4025, 1.4679], [16.1468, 4.4044, -4.4033], [16.1534, 7.3456, -7.3398], [10.2756, 1.4679, -4.5046], [10.2756, 1.4679, -1.4747], [10.2756, 1.4679, 1.468], [10.2756, 1.4679, 4.4106], [10.2757, 1.4679, 7.4405], [10.2755, 4.3978, -4.4098], [10.2755, 4.4025, -1.4666], [10.2756, 4.4106, 1.4679], [10.2756, 4.4024, 4.4025], [19.0833, 4.3978, -1.4619], [10.2756, 7.3458, -1.462], [10.2757, 7.4404, 1.4678], [19.0833, 7.3456, -4.4098], [13.2101, 1.468, -1.4666], [13.2183, 1.4679, 1.4679], [13.2101, 1.4679, 4.4024], [13.1936, 4.386, -4.4216], [13.212, 4.4044, -1.4685], [13.2101, 4.4024, 1.4679], [13.212, 4.4043, 4.4044], [13.1937, 4.386, 7.3575], [13.212, 7.3391, -4.4033], [13.1938, 7.3575, -1.4502], [13.2055, 7.3457, 1.4679], [13.1938, 7.3574, 4.3861], [22.0197, 7.3391, -1.4685], [16.2482, 1.4678, 1.4679], [16.1651, 4.3861, -1.4502], [16.1534, 4.3978, 1.4679], [16.1651, 4.386, 4.3861], [16.1652, 7.3574, -4.4216], [16.1468, 7.3391, -1.4685], [16.1487, 7.3411, 1.468], [16.1468, 7.3391, 4.4044], [16.1652, 7.3576, 7.3575], [19.0833, 4.3031, 1.4681], [19.0833, 7.341, -1.4666], [19.0832, 7.3329, 1.4679], [19.0832, 7.3411, 4.4025], [22.0178, 7.3411, 1.4679], [-0.0291, -0.0289, -0.029], [2.9303, 0.0052, -2.9478], [2.9652, -0.0291, -0.0293], [2.9653, -0.0292, 2.965], [2.9653, 2.965, -0.0289], [5.8604, 0.0055, -5.8771], [5.8715, 0.0003, -2.9359], [5.8836, 0.0049, 0.0051], [5.884, 0.0054, 2.9306], [5.8714, 0.0004, 5.8717], [5.872, 2.9355, -2.9359], [5.8839, 2.9304, 0.0051], [5.883, 2.9309, 2.9306], [5.8715, 5.8715, 0.0004], [8.7789, -0.0295, -5.8425], [8.8125, 0.0052, -2.9239], [8.8122, 0.0049, 0.0047], [8.8126, 0.0042, 2.9315], [8.8125, 0.0051, 5.8601], [8.778, 2.9647, -5.8428], [8.8131, 2.9307, -2.9243], [8.8125, 2.9316, 0.0044], [8.8116, 2.9309, 2.9311], [8.8131, 2.9306, 5.8598], [8.808, 5.8717, -2.9359], [8.8126, 5.8603, 0.0052], [8.813, 5.8596, 2.9307], [11.7379, 0.0052, -2.9242], [11.7389, 0.0046, 0.0045], [11.7394, 0.0045, 2.9312], [11.7723, 2.965, -5.8424], [11.7386, 2.9307, -2.9238], [11.7393, 2.9314, 0.0048], [11.7384, 2.9312, 2.9315], [11.7386, 2.9307, 5.8602], [11.7385, 5.8835, -5.8771], [11.7432, 5.8718, -2.936], [11.7381, 5.8601, 0.0051], [11.7384, 5.8599, 2.9307], [11.7433, 5.8718, 5.8717], [14.6676, 0.0049, 0.0051], [14.6796, 2.9355, -2.9359], [14.6679, 2.9304, 0.0052], [14.667, 2.931, 2.9307], [14.6796, 5.872, -5.872], [14.6795, 5.8718, -2.9358], [14.6792, 5.8715, 0.0004], [14.6795, 5.872, 2.9356], [14.6795, 5.8717, 5.8719], [17.5865, 2.9654, -0.0293], [17.6158, 5.8717, -2.9359], [17.6202, 5.8839, 0.0052], [17.6206, 5.8832, 2.9307], [20.5457, 5.8836, 0.0051]]}}, {"defect": "Os on Si's site", "stoichiometric": {"effective formation energy, eV": {"r²SCAN": 4.44, "PBEsol": 3.97, "RPBE": 3.87}}, "0.2 at.% more Os": {"effective formation energy, eV": {"r²SCAN": 2.67, "PBEsol": 1.58, "RPBE": 1.93}}, "0.2 at.% more Si": {"effective formation energy, eV": {"r²SCAN": 6.22, "PBEsol": 6.35, "RPBE": 5.8}}, "r²SCAN relaxation volume": 5.6, "in r²SCAN": {"parts": [{"part": "Os on Si's site", "neighbours": {"Os": "8 at 2.59", "Si": "6 at 2.92"}, "Bader charge": 0.04, "Bader volume": 13.5, "moment": 0.79}]}, "structure": {"elements, in order": "Si53Os55", "positions": [[4.4136, 1.468, -1.4778], [4.383, 1.4679, 1.468], [13.2213, 1.468, -4.3939], [13.2213, 4.4138, -7.3396], [7.3298, 1.4679, -4.3938], [7.342, 1.468, -1.4655], [7.3389, 1.468, 1.468], [7.3421, 1.4679, 4.4015], [16.1374, 1.468, -1.4778], [7.3462, 4.3973, -1.4614], [7.3421, 4.4015, 1.4679], [16.1538, 4.3973, -4.4103], [16.1373, 7.3298, -7.3397], [10.2756, 1.4682, -4.4245], [10.2756, 1.4679, -1.4686], [10.2755, 1.468, 1.4679], [10.2756, 1.468, 4.4044], [10.2756, 1.4679, 7.3603], [10.2756, 4.4138, -4.394], [10.2755, 4.4015, -1.4655], [10.2756, 4.4044, 1.468], [10.2755, 4.4016, 4.4015], [19.0833, 4.4137, -1.4778], [10.2757, 7.3298, -1.4779], [10.2756, 7.3602, 1.4679], [19.0832, 7.3299, -4.3939], [13.2091, 1.468, -1.4655], [13.2119, 1.468, 1.468], [13.2091, 1.4679, 4.4015], [13.2256, 4.418, -4.3896], [13.2049, 4.3974, -1.4614], [13.2091, 4.4015, 1.4679], [13.2049, 4.3973, 4.3973], [13.2257, 4.4182, 7.3255], [13.2049, 7.3463, -4.4104], [13.2257, 7.3256, -1.4821], [13.2213, 7.3299, 1.468], [13.2258, 7.3255, 4.4181], [22.0125, 7.3463, -1.4614], [16.1677, 1.4681, 1.468], [16.1331, 4.4181, -1.4821], [16.1375, 4.4138, 1.4679], [16.1331, 4.4181, 4.4182], [16.1331, 7.3256, -4.3896], [16.1539, 7.3463, -1.4614], [16.1497, 7.3422, 1.468], [16.1539, 7.3463, 4.3973], [16.1332, 7.3256, 7.3256], [19.0833, 4.3831, 1.468], [19.0832, 7.3421, -1.4656], [19.0833, 7.3391, 1.4679], [19.0832, 7.3422, 4.4015], [22.0167, 7.3422, 1.468], [-0.0289, -0.0285, -0.0285], [2.9382, -0.0029, -2.9395], [2.9644, -0.0283, -0.0283], [2.9649, -0.0287, 2.9647], [2.9649, 2.9649, -0.0287], [5.8683, -0.0024, -5.8693], [5.8714, 0.0009, -2.9361], [5.8755, -0.0033, -0.003], [5.8762, -0.0024, 2.9384], [5.8713, 0.0009, 5.8716], [5.8717, 2.9357, -2.9358], [5.8761, 2.938, -0.0026], [5.8753, 2.939, 2.9387], [5.8714, 5.8712, 0.0009], [8.7794, -0.0285, -5.843], [8.8045, -0.0028, -2.9319], [8.8105, 0.0032, 0.0031], [8.8111, 0.0029, 2.9331], [8.8045, -0.0028, 5.8681], [8.7786, 2.9645, -5.8431], [8.8049, 2.9386, -2.932], [8.8111, 2.9332, 0.003], [8.8102, 2.9329, 2.933], [8.8048, 2.9386, 5.868], [8.8087, 5.8717, -2.936], [8.8046, 5.8681, -0.0029], [8.8049, 5.8679, 2.9385], [11.7458, -0.0029, -2.9318], [11.7405, 0.0034, 0.0031], [11.741, 0.0029, 2.9331], [11.7717, 2.9644, -5.8432], [11.7463, 2.9385, -2.932], [11.7411, 2.9334, 0.003], [11.7403, 2.9329, 2.933], [11.7461, 2.9384, 5.8679], [11.7463, 5.8756, -5.8692], [11.7435, 5.8716, -2.936], [11.7459, 5.8683, -0.0029], [11.7462, 5.8678, 2.9384], [11.7435, 5.8716, 5.8716], [14.6755, -0.0032, -0.0029], [14.6794, 2.9357, -2.9358], [14.6761, 2.9381, -0.0027], [14.6753, 2.9389, 2.9386], [14.6795, 5.8721, -5.872], [14.6799, 5.8721, -2.9355], [14.679, 5.8713, 0.0009], [14.6794, 5.8721, 2.9357], [14.68, 5.8721, 5.8721], [17.5872, 2.9647, -0.0285], [17.6164, 5.8717, -2.936], [17.6121, 5.8759, -0.0029], [17.6127, 5.8756, 2.9384], [20.5535, 5.8761, -0.0029], [10.2754, 1.4678, -7.3398]]}}, {"defect": "Si on Os's site", "stoichiometric": {"effective formation energy, eV": {"r²SCAN": 2.92, "PBEsol": 2.94, "RPBE": 2.72}}, "0.2 at.% more Os": {"effective formation energy, eV": {"r²SCAN": 4.69, "PBEsol": 5.32, "RPBE": 4.65}}, "0.2 at.% more Si": {"effective formation energy, eV": {"r²SCAN": 1.14, "PBEsol": 0.55, "RPBE": 0.79}}, "r²SCAN relaxation volume": 1.8, "in r²SCAN": {"parts": [{"part": "Si on Os's site", "neighbours": {"Si": "8 at 2.59", "Os": "6 at 2.87"}, "Bader charge": 0.18, "Bader volume": 12.0}]}, "structure": {"elements, in order": "Si55Os53", "positions": [[10.3024, 1.4946, -7.3131], [4.4065, 1.4719, -1.4718], [4.4066, 1.4719, 1.4719], [13.2116, 1.4657, -4.4037], [13.2115, 4.4039, -7.342], [7.3359, 1.4718, -4.401], [7.3362, 1.4716, -1.4716], [7.3362, 1.4716, 1.4715], [7.3358, 1.4719, 4.401], [16.1217, 1.4937, -1.4941], [7.3359, 4.4012, -1.4718], [7.3358, 4.4011, 1.4719], [16.1496, 4.4038, -4.4037], [16.1208, 7.313, -7.3133], [10.2796, 1.4719, -4.401], [10.2792, 1.4715, -1.4715], [10.2793, 1.4716, 1.4715], [10.2796, 1.4719, 4.401], [10.3014, 1.4937, 7.3136], [10.2734, 4.404, -4.4037], [10.2796, 4.4012, -1.4719], [10.2796, 4.4011, 1.4719], [10.2734, 4.4038, 4.4039], [19.0872, 4.4065, -1.4719], [10.3012, 7.3141, -1.494], [10.3023, 7.3131, 1.4944], [19.0872, 7.3358, -4.401], [13.2088, 1.4719, -1.4719], [13.2087, 1.4719, 1.4719], [13.2115, 1.4658, 4.404], [13.2115, 4.4039, -4.4035], [13.2115, 4.4039, -1.4656], [13.2115, 4.4039, 1.4657], [13.2115, 4.404, 4.4042], [13.2116, 4.4039, 7.3421], [13.2115, 7.342, -4.4037], [13.2142, 7.3359, -1.4719], [13.2143, 7.3358, 1.4719], [13.2116, 7.342, 4.4039], [22.0165, 7.3358, -1.4718], [16.1206, 1.4948, 1.4946], [16.1436, 4.4065, -1.4719], [16.1435, 4.4067, 1.4718], [16.1497, 4.4039, 4.404], [16.1435, 7.3358, -4.401], [16.1438, 7.3361, -1.4716], [16.1438, 7.3361, 1.4715], [16.1435, 7.3358, 4.401], [16.1219, 7.3141, 7.3137], [19.0873, 4.4067, 1.4719], [19.0869, 7.3362, -1.4715], [19.0869, 7.3362, 1.4715], [19.0872, 7.3359, 4.401], [22.0164, 7.3358, 1.4719], [-0.0001, 0.0003, 0.0018], [2.9341, 0.0002, -2.934], [2.8666, 0.0, 0.0001], [2.934, -0.0001, 2.9341], [2.9339, 2.934, 0.0], [5.8736, 0.0001, -5.8735], [5.8708, -0.0001, -2.9369], [5.8485, 0.0001, 0.0001], [5.8705, 0.0001, 2.9372], [5.8737, -0.0001, 5.8738], [5.8709, 2.9368, -2.9369], [5.8705, 2.9371, 0.0], [5.871, 2.937, 2.9369], [5.8738, 5.8737, 0.0], [8.8077, 0.0, -5.9419], [8.8078, 0.0, -2.9599], [8.8078, -0.0001, -0.0007], [8.8076, 0.0001, 2.9582], [8.8078, 0.0, 5.9394], [8.8079, 2.9341, -5.8735], [8.8077, 2.937, -2.9368], [8.8075, 2.9591, 0.0002], [8.8079, 2.9372, 2.9372], [8.8077, 2.934, 5.8738], [8.8076, 5.8736, -2.9341], [8.8078, 5.9409, 0.0], [8.8077, 5.8737, 2.9341], [11.7448, 0.0002, -2.9369], [11.767, 0.0, 0.0001], [11.7447, -0.0001, 2.937], [11.7446, 2.9367, -5.8709], [11.7446, 2.9371, -2.9369], [11.7446, 2.937, -0.0001], [11.7448, 2.9368, 2.9368], [11.7443, 2.9369, 5.871], [11.7445, 5.8707, -5.8706], [11.7443, 5.8712, -2.9364], [11.7418, 5.8737, 0.0002], [11.7444, 5.8709, 2.937], [11.7445, 5.871, 5.871], [14.7489, 0.0001, 0.0001], [14.6787, 2.9366, -2.9366], [14.6812, 2.9341, 0.0], [14.6788, 2.9368, 2.9368], [14.6786, 5.871, -5.8709], [14.6784, 5.8707, -2.9369], [14.6784, 5.8707, -0.0001], [14.6785, 5.8708, 2.9368], [14.6787, 5.871, 5.8711], [17.6153, 2.8663, 0.0001], [17.6153, 5.8707, -2.937], [17.6154, 5.8483, 0.0], [17.6153, 5.8707, 2.937], [20.5524, 5.8706, 0.0002]]}}, {"defect": "Os interstitial", "stoichiometric": {"effective formation energy, eV": {"r²SCAN": 8.95, "PBEsol": 8.6, "RPBE": 7.87}}, "0.2 at.% more Os": {"effective formation energy, eV": {"r²SCAN": 8.06, "PBEsol": 7.41, "RPBE": 6.91}}, "0.2 at.% more Si": {"effective formation energy, eV": {"r²SCAN": 9.84, "PBEsol": 9.79, "RPBE": 8.84}}, "r²SCAN relaxation volume": 30.5, "in r²SCAN": {"parts": [{"part": "Os interstitial", "neighbours": {"Si": "2 at 2.19, 4 at 2.71", "Os": "1 at 2.26, 2 at 2.54"}, "Bader charge": -1.44, "Bader volume": 16.6}], "dumbbell": "Os and Os share Os's site, 2.26 Å apart along about ⟨01-1⟩.", "other atoms far off any site, with that distance": [["Os", 1.13]]}, "structure": {"elements, in order": "Si54Os55", "positions": [[10.1956, 1.4425, -7.3653], [4.4664, 1.4539, -1.454], [4.4074, 1.4799, 1.4798], [13.2198, 1.4724, -4.409], [13.2197, 4.3987, -7.3353], [7.3267, 1.4921, -4.3648], [7.3645, 1.4513, -1.4514], [7.337, 1.4564, 1.4563], [7.346, 1.4541, 4.3726], [15.7344, 1.592, -1.592], [7.3267, 4.3646, -1.4923], [7.3459, 4.3726, 1.4541], [16.1801, 4.4038, -4.4039], [15.7344, 7.2154, -7.2154], [10.2887, 1.4921, -4.3648], [10.251, 1.4513, -1.4514], [10.2785, 1.4564, 1.4563], [10.2695, 1.4541, 4.3726], [10.6887, 1.5922, 7.2152], [10.2637, 4.4038, -4.404], [10.2887, 4.3646, -1.4923], [10.2695, 4.3727, 1.454], [10.243, 4.4038, 4.4037], [19.0772, 4.4349, -1.4543], [10.1957, 7.3649, -1.4428], [10.6886, 7.2156, 1.5919], [19.0771, 7.3534, -4.3728], [13.149, 1.4538, -1.454], [13.2081, 1.4799, 1.4799], [13.2034, 1.4724, 4.3986], [13.1171, 4.4037, -4.4039], [13.2198, 4.4089, -1.4725], [13.2033, 4.3988, 1.4724], [13.3059, 4.4039, 4.4037], [13.2034, 4.4089, 7.3352], [13.2197, 7.3352, -4.3988], [13.2151, 7.3277, -1.4801], [13.2739, 7.3538, 1.4538], [13.2033, 7.3353, 4.4088], [22.0157, 7.3277, -1.48], [16.2274, 1.4427, 1.4426], [16.1537, 4.4349, -1.4542], [16.1344, 4.4429, 1.492], [16.1594, 4.4038, 4.4038], [16.1535, 7.3535, -4.3728], [16.1446, 7.3512, -1.4565], [16.1721, 7.3563, 1.4512], [16.1344, 7.3154, 4.3646], [16.2274, 7.3649, 7.365], [19.0964, 4.443, 1.4921], [19.0861, 7.3512, -1.4565], [19.0586, 7.3563, 1.4512], [19.0964, 7.3155, 4.3645], [21.9566, 7.3537, 1.4538], [2.9681, -0.0101, -2.9772], [2.9615, 0.0001, -0.0003], [2.9679, 0.0101, 2.9768], [2.9681, 2.977, 0.0099], [5.8397, 0.01, -5.8307], [5.8777, 0.0186, -2.924], [5.8749, 0.0, 0.0], [5.8776, -0.0186, 2.9239], [5.8399, -0.0102, 5.8306], [5.8832, 2.9421, -2.9421], [5.8777, 2.9239, -0.0186], [5.8751, 2.9173, 2.9173], [5.8397, 5.8306, -0.0101], [8.8076, 0.1231, -5.6465], [8.8078, -0.0525, -2.8527], [8.8077, -0.0001, -0.0001], [8.8077, 0.0524, 2.8524], [8.8078, -0.1233, 5.6463], [8.8077, 3.003, -5.8047], [8.8077, 2.8903, -2.8904], [8.8078, 2.8526, 0.0524], [8.8077, 2.9715, 2.9714], [8.8078, 2.9029, 5.9046], [8.8078, 5.8045, -3.0032], [8.8076, 5.6464, -0.1234], [8.8076, 5.9047, 2.9028], [11.7378, 0.0186, -2.9241], [11.7404, 0.0, -0.0002], [11.7378, -0.0186, 2.9238], [11.733, 2.9241, -5.8836], [11.7323, 2.9421, -2.9422], [11.7379, 2.9239, -0.0187], [11.7403, 2.9173, 2.9172], [11.7889, 3.0009, 5.8066], [11.7322, 5.8655, -5.8657], [11.7331, 5.8835, -2.9243], [11.7755, 5.8307, -0.0102], [11.7887, 5.8068, 3.0007], [11.7403, 5.8903, 5.8902], [14.6538, -0.0002, 0.0001], [14.6344, 3.0008, -3.0009], [14.6476, 2.9769, 0.0101], [14.69, 2.9241, 2.9241], [14.6342, 5.8067, -5.8068], [14.6828, 5.8903, -2.9174], [14.6852, 5.8837, 0.0185], [14.6908, 5.8656, 2.942], [14.6901, 5.8835, 5.8834], [17.6156, 3.1612, 0.1231], [17.6154, 5.8361, -2.9716], [17.6153, 5.955, -0.0525], [17.6153, 5.9173, 2.8902], [20.5454, 5.8837, 0.0185], [-0.0002, -0.8001, 0.7999], [0.0001, 0.8001, -0.8003]]}}, {"defect": "Si interstitial", "stoichiometric": {"effective formation energy, eV": {"r²SCAN": 6.79, "PBEsol": 6.74, "RPBE": 6.07}}, "0.2 at.% more Os": {"effective formation energy, eV": {"r²SCAN": 7.68, "PBEsol": 7.93, "RPBE": 7.04}}, "0.2 at.% more Si": {"effective formation energy, eV": {"r²SCAN": 5.9, "PBEsol": 5.55, "RPBE": 5.11}}, "r²SCAN relaxation volume": 24.9, "in r²SCAN": {"parts": [{"part": "Si interstitial", "neighbours": {"Si": "2 at 2.14", "Os": "4 at 2.28"}}], "other atoms far off any site, with that distance": [["Si", 0.67], ["Si", 0.67]]}, "structure": {"elements, in order": "Si55Os54", "positions": [[4.4332, 1.468, -1.4748], [4.4332, 1.4679, 1.4748], [13.229, 1.468, -4.3848], [13.2442, 4.4366, -7.3124], [7.3223, 1.468, -4.3848], [7.3474, 1.468, -1.4604], [7.3473, 1.468, 1.4604], [7.3223, 1.468, 4.3848], [16.1181, 1.468, -1.4748], [7.3478, 4.3958, -1.4534], [7.3478, 4.3958, 1.4534], [16.1318, 4.4195, -4.4398], [16.1147, 7.3071, -7.3125], [10.2756, 1.468, -4.2355], [10.2756, 1.468, -1.4411], [10.2756, 1.468, 1.4411], [10.2756, 1.4679, 4.2353], [10.2756, 1.4679, 6.6707], [10.2756, 4.4213, -4.3848], [10.2756, 4.3962, -1.4604], [10.2756, 4.3962, 1.4604], [10.2756, 4.4214, 4.3848], [19.0833, 4.4332, -1.4747], [10.2757, 7.3104, -1.4748], [10.2757, 7.3103, 1.4748], [19.0833, 7.3222, -4.3847], [13.2038, 1.468, -1.4604], [13.2039, 1.468, 1.4604], [13.229, 1.468, 4.3848], [13.2271, 4.4195, -4.3679], [13.2034, 4.3958, -1.4534], [13.2034, 4.3958, 1.4534], [13.2272, 4.4195, 4.3679], [13.2442, 4.4366, 7.3126], [13.2272, 7.3241, -4.4398], [13.2442, 7.307, -1.4951], [13.2442, 7.307, 1.4952], [13.2272, 7.3241, 4.4398], [22.0111, 7.3479, -1.4534], [16.118, 1.468, 1.4748], [16.1147, 4.4365, -1.4951], [16.1147, 4.4365, 1.4951], [16.1317, 4.4195, 4.4398], [16.1318, 7.3241, -4.3678], [16.1555, 7.3478, -1.4534], [16.1555, 7.3478, 1.4534], [16.1317, 7.324, 4.3679], [16.1147, 7.3071, 7.3126], [19.0833, 4.4333, 1.4748], [19.0833, 7.3474, -1.4604], [19.0833, 7.3474, 1.4604], [19.0833, 7.3222, 4.3848], [22.0111, 7.3479, 1.4534], [10.2756, 1.4679, -6.6711], [10.2758, 1.4681, -8.8079], [-0.1435, -0.1434, 0.0001], [2.9906, -0.0547, -2.9735], [3.0795, -0.1436, 0.0], [2.9906, -0.0546, 2.9735], [3.0795, 3.0797, 0.0001], [5.8628, -0.0011, -5.8723], [5.8808, -0.001, -2.9354], [5.9065, 0.0075, 0.0], [5.8809, -0.0011, 2.9354], [5.8627, -0.001, 5.8723], [5.881, 2.937, -2.9353], [5.9064, 2.9284, 0.0], [5.8808, 2.937, 2.9354], [5.8718, 5.8718, 0.0], [8.7531, -0.0547, -5.834], [8.8072, -0.0005, -2.9248], [8.8182, 0.0106, 0.0001], [8.8072, -0.0006, 2.925], [8.753, -0.0548, 5.8342], [8.7529, 2.9905, -5.8342], [8.8073, 2.9364, -2.925], [8.8181, 2.9256, -0.0001], [8.8071, 2.9363, 2.9248], [8.7531, 2.9906, 5.8341], [8.8065, 5.8627, -2.9354], [8.8152, 5.8372, 0.0], [8.8066, 5.8627, 2.9354], [11.7441, -0.0004, -2.9249], [11.7331, 0.0105, 0.0], [11.7441, -0.0005, 2.9249], [11.7981, 2.9906, -5.8341], [11.7442, 2.9364, -2.9249], [11.733, 2.9254, 0.0], [11.744, 2.9365, 2.925], [11.7984, 2.9907, 5.8343], [11.7447, 5.8809, -5.8722], [11.7446, 5.8628, -2.9353], [11.7361, 5.837, 0.0], [11.7447, 5.8628, 2.9354], [11.7446, 5.8809, 5.8723], [14.6447, 0.0075, 0.0], [14.6705, 2.937, -2.9354], [14.6446, 2.9284, 0.0], [14.6703, 2.937, 2.9354], [14.6795, 5.8718, -5.8709], [14.6794, 5.8718, -2.9367], [14.6795, 5.8718, 0.0], [14.6795, 5.8718, 2.9368], [14.6794, 5.8718, 5.871], [17.4717, 3.0794, 0.0], [17.6142, 5.8808, -2.9354], [17.6228, 5.9066, 0.0], [17.6143, 5.8807, 2.9354], [20.5438, 5.9066, 0.0]]}}, {"defect": "Si interstitial", "stoichiometric": {"effective formation energy, eV": {"r²SCAN": 6.87, "PBEsol": 6.86, "RPBE": 6.19}}, "0.2 at.% more Os": {"effective formation energy, eV": {"r²SCAN": 7.76, "PBEsol": 8.05, "RPBE": 7.16}}, "0.2 at.% more Si": {"effective formation energy, eV": {"r²SCAN": 5.98, "PBEsol": 5.67, "RPBE": 5.23}}, "r²SCAN relaxation volume": 24.7, "in r²SCAN": {"parts": [{"part": "Si interstitial", "neighbours": {"Si": "2 at 2.13", "Os": "2 at 2.24, 2 at 2.42"}}], "other atoms far off any site, with that distance": [["Si", 0.63], ["Si", 0.63]]}}], "doubts": ["Some of these results are doubtful; see the notes after them."], "notes_on_the_results": {"doubts": ["The search found other magnetic states, lower by up to 0.09 eV in r²SCAN, 0.03 eV in PBEsol and 0.05 eV in RPBE. Their energies are used, but their structures weren't relaxed again. r²SCAN tends to overstate metals' magnetism."]}, "run_times": ["r²SCAN relaxation of the crystal, and its stresses in each functional, in our DFT code (2 atoms): 31 s on 16 vCPUs (AMD EPYC).", "r²SCAN relaxation in our DFT code, 8 runs (107 to 109 atoms): 14 to 88 s each on 16 vCPUs (AMD EPYC).", "r²SCAN single point, with a search for lower electronic states, in our DFT code, 8 runs (107 to 109 atoms): 367 to 1,314 s each on 16 vCPUs (AMD EPYC).", "PBEsol single point, with a search for lower electronic states, in our DFT code, 8 runs (107 to 109 atoms): 133 to 338 s each on 16 vCPUs (AMD EPYC).", "RPBE single point, with a search for lower electronic states, in our DFT code, 8 runs (107 to 109 atoms): 158 to 299 s each on 16 vCPUs (AMD EPYC).", "r²SCAN vibrations in our DFT code, 8 runs (107 to 109 atoms): 14 to 123 s each on one H200.", "search for forms on a learned potential, 6 runs (107 to 109 atoms): 27 to 154 s each on 16 vCPUs (AMD EPYC, Intel Xeon).", "r²SCAN single points on proposed structures in our DFT code, 6 runs (107 to 109 atoms): 43 to 159 s each on 16 vCPUs (AMD EPYC)."]}